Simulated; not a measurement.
{"material": "Im-3m Li(110) on P6₃mc AlN(10-10)", "family": "metals on semiconductors and insulators", "design": {"substrate": "AlN", "film": "Li", "fit": 1}, "method": "One abrupt interface between two stoichiometric slabs in vacuum, at 0 K, with the film strained to the substrate. Indices are on the axes of each space group's standard setting. Each crystal was relaxed beforehand in r²SCAN+rVV10 in VASP. The learned potential PET-MAD ranked its faces and endings, and with D3 chose the arrangement, and but for magnetic metals and some other magnets set the film's thinning and inner displacements and each slab's far face, which DFT holds as they are. r²SCAN+rVV10 in our DFT code (PAW, 480 eV, dipole correction) relaxed up to 6 Å on each side of the interface, and the same atoms of each slab alone, for up to three pairs of endings. The values are those of the pair with the highest work of separation less the cost of its two cuts, which is the potential's less what the bare slabs gain in DFT. Band edges are those of the unstrained bulk crystals in HSE06, plus any spin–orbit shift from r²SCAN in VASP, lined up by the atoms' potentials in each slab's middle, and followed to the interface along any field there.", "check_against_measurements": {"summary": "The barriers were compared with published measurements on 249 pairs, whatever face was measured and with a pair's two barriers related by its measured gap, and were 0.45 eV off for electrons and 0.53 for holes (root mean square), with the largest misses on wide gaps. Their differences between two substrates under one metal beat predicting none, though for electrons only narrowly without the gaps of over 5 eV, but those between two metals on one substrate didn't: they were 0.44 eV off against 0.38, though 70% of those measured at 0.2 eV or more had the right sign. The works were compared with those of 62 pairs, mostly from liquid drops on ceramics or glass and then raised by 28% (the median by which the solid metals' calculated surface energies exceed their liquids' measured surface tensions), and were 0.76 J/m² too high on average, most of all on nitrides, SiC and diamond, and their differences were worse than predicting none (1.04 against 0.54 J/m²). The dipole is unchecked. Where two metals' barriers were calculated to differ by 0.65 eV or more, the measured difference was typically a third of that, so a ranking of metals is the calculation's, and may not hold in real contacts. The 25 electron barriers that were calculated at 0.6 eV or less, with 1.5 eV or more for holes, were 0.5 eV too low on average. About a fifth of the library was added after this comparison: most of its magnets, ordered alloys and semimetals, every crystal of over 24 atoms, and those with Pr, Nd or a noble gas. Eleven electron barriers with those metals, seven of them Cr's, were then 0.77 eV off, or 0.43 without Cr on BN, which was 2.2 eV too low. Three more were stopped unfinished.", "properties": {"electron barrier": {"bar": "missed, with an error in a change of substrate of 0.63 eV, against a bar of 0.40 and 1.31 for predicting no change", "least_change_taken_as_resolved": "0.65 eV"}, "hole barrier": {"bar": "missed, with an error in a change of substrate of 0.80 eV, against a bar of 0.40 and 1.71 for predicting no change", "least_change_taken_as_resolved": "0.8 eV"}}, "failed": {"a barrier's change between two metals on one substrate": "an error of 0.44 eV, against a bar of 0.40 and 0.38 for predicting no change", "work of separation": "an error in a change of 1.04 J/m², against a bar of 0.45 and 0.54 for predicting no change"}}, "known_limit": "Against measurements of liquid metals on crystals with a gap, this method's works of separation did worse than predicting no change. They are those of ideal, clean faces, and can be many times the measured ones, above all on diamond, SiC and nitrides.", "warnings": ["Nothing tests how far the two crystals would react in time, or whether this interface could be grown. Other faces, endings or oxygen contents can give very different values."], "substrate": {"formula": "AlN", "space_group": "P6_3mc", "lattice_lengths_A": [3.102, 3.102, 4.972], "face": "(10-10)", "cells_in_the_ending": 1, "outer_planes_before_relaxing": "AlN, AlN at 0.9 Å, AlN at 2.7 Å", "on_the_relaxed_bare_face": "each element's outermost atom lies at a depth of 0.0 Å for N and 0.2 Å for Al", "hse06_gap_eV": 5.64, "r2scan_rvv10_gap_without_spin_orbit_coupling_eV": 4.88, "spin_orbit_coupling_included": false, "bare_ionisation_energy_eV": 6.85, "bare_electron_affinity_eV": 1.21}, "film": {"formula": "Li", "space_group": "Im-3m", "lattice_lengths_A": [3.474, 3.474, 3.474], "face": "(110)", "cells_in_the_ending": 1, "outer_planes_before_relaxing": "Li, Li at 2.5 Å", "note": "The lattice lengths are the unstrained crystal's, and the bare levels the strained film's.", "bare_work_function_eV": 3.19}, "fit": "7 cells of Li(110) on 4 of AlN(10-10), with [1-13] along [1-21-3], in 61.7 Å² and 147 atoms; the film is strained by +3.4% and −0.1% in the plane and −1.8% along its normal", "values": {"electron_barrier_eV": 2.57, "hole_barrier_eV": 3.08, "work_of_separation_J_per_m2": 1.57, "shortest_distance_across_A": 1.91, "interface_dipole_eV": -0.58}, "standard_errors": {}, "definitions": {"electron_barrier_eV": "The substrate's conduction edge less the Fermi level.", "hole_barrier_eV": "The Fermi level less the substrate's valence edge.", "work_of_separation_J_per_m2": "The energy to part the interface into two relaxed slabs, with the film still strained.", "shortest_distance_across_A": "The shortest distance between an atom of the substrate and one of the film.", "interface_dipole_eV": "How far joining raises the film's levels against the substrate's, from where a common vacuum level puts them."}, "search": ["the learned potential PET-MAD, with D3's dispersion, relaxed 32 placings, and has a work of separation of 1.64 J/m² for this one", "AlN ends, before relaxing and in one cell of its face, in AlN, AlN at 0.9 Å, AlN at 2.7 Å"], "other_endings": [], "bonding": "shortest distance across 1.91 Å (Li–N, the film's atom first); contacts within 1.17 times their covalent radii and 0.7 Å of both atoms' shortest: Li–N 9.7 per nm² at 1.91–2.32 Å, Li–Al 4.9 per nm² at 2.52–2.67 Å", "structure": {"cell_A": [[3.102, 4.972, 0.0], [-9.305, 4.972, 0.0], [0.0, 0.0, 43.2]], "symbols": "Al N Al N Al N Al N Al N Al N Al N Al N Al N Al N Al N Al N Al N Al N Al N Al N Al N Al N Al N Al N Al N Al N Al N Al N Al N Al N Al N Al N Al N Al N Al N Al N Al N Al N Al N Al N Al N Al N Al N Al N Al N Al N Al N Al N Al N Al N Al N Al N Al N Al N Al N Al N Al N Al N Al N Al N Li Li Li Li Li Li Li Li Li Li Li Li Li Li Li Li Li Li Li Li Li Li Li Li Li Li Li Li Li Li Li Li Li Li Li", "substrate_atoms": 112, "positions_from_the_learned_potential_A": [[-6.21, 4.84, 7.6], [-3.1, 8.06, 7.4], [-4.65, 7.48, 8.17], [-4.65, 5.58, 8.23], [-7.76, 4.95, 10.08], [-4.65, 8.04, 10.04], [-6.2, 7.46, 10.92], [-6.2, 5.56, 10.93], [-6.2, 4.96, 12.72], [-3.1, 8.04, 12.72], [-4.65, 7.45, 13.62], [-4.65, 5.55, 13.62], [-7.75, 4.96, 15.41], [-4.65, 8.04, 15.41], [-6.2, 7.45, 16.3], [-6.2, 5.55, 16.3], [-6.2, 4.96, 18.09], [-3.1, 8.04, 18.09], [-4.65, 7.45, 18.99], [-4.65, 5.55, 18.99], [-7.75, 4.97, 20.78], [-4.65, 8.05, 20.79], [-6.21, 7.45, 21.66], [-6.19, 5.56, 21.68], [-6.2, 5.01, 23.47], [-3.09, 8.07, 23.48], [-4.64, 7.4, 24.28], [-4.61, 5.55, 24.4], [-3.1, 4.84, 7.6], [-3.1, 3.09, 7.4], [-4.65, 2.5, 8.17], [-1.55, 5.58, 8.23], [-4.65, 4.95, 10.08], [-4.65, 3.06, 10.04], [-3.1, 7.46, 10.92], [-3.1, 5.56, 10.93], [-3.1, 4.96, 12.72], [-3.1, 3.07, 12.72], [-1.55, 7.45, 13.62], [-1.55, 5.55, 13.62], [-4.65, 4.96, 15.41], [-4.65, 3.07, 15.41], [-3.1, 7.45, 16.3], [-3.1, 5.55, 16.3], [-3.1, 4.96, 18.09], [-3.1, 3.07, 18.09], [-1.55, 7.45, 18.99], [-1.55, 5.55, 18.99], [-4.65, 4.97, 20.76], [-4.65, 3.07, 20.78], [-3.1, 7.45, 21.64], [-3.1, 5.56, 21.66], [-3.09, 4.97, 23.43], [-3.09, 3.08, 23.44], [-1.54, 7.41, 24.25], [-1.55, 5.57, 24.37], [-6.21, 9.81, 7.6], [-6.2, 8.06, 7.4], [1.55, 2.5, 8.17], [-7.76, 5.58, 8.23], [1.55, 4.95, 10.08], [1.55, 3.06, 10.04], [-0.0, 2.49, 10.92], [-0.0, 0.59, 10.93], [-6.2, 9.94, 12.72], [-6.2, 8.04, 12.72], [-7.75, 7.45, 13.62], [-7.75, 5.55, 13.62], [1.55, 4.96, 15.41], [1.55, 3.07, 15.41], [0.0, 2.48, 16.3], [0.0, 0.58, 16.3], [-6.2, 9.94, 18.09], [-6.2, 8.04, 18.09], [-7.75, 7.45, 18.99], [-7.75, 5.55, 18.99], [1.55, 4.96, 20.77], [1.55, 3.06, 20.79], [0.01, 2.45, 21.66], [-0.01, 0.57, 21.69], [3.1, 4.97, 23.5], [-6.2, 8.04, 23.5], [-7.75, 7.4, 24.39], [-7.75, 5.55, 24.34], [-0.0, 4.84, 7.6], [-0.0, 3.09, 7.4], [-1.55, 2.5, 8.17], [1.55, 5.58, 8.23], [-1.55, 4.95, 10.08], [-1.55, 3.06, 10.04], [-3.1, 2.49, 10.92], [-0.0, 5.56, 10.93], [-0.0, 4.96, 12.72], [-0.0, 3.07, 12.72], [-1.55, 2.48, 13.62], [1.55, 5.55, 13.62], [-1.55, 4.96, 15.41], [-1.55, 3.07, 15.41], [-3.1, 2.48, 16.3], [0.0, 5.55, 16.3], [-0.0, 4.96, 18.09], [-0.0, 3.07, 18.09], [-1.55, 2.48, 18.99], [1.55, 5.55, 18.99], [-1.55, 4.96, 20.76], [-1.55, 3.06, 20.79], [-3.1, 2.46, 21.63], [-0.0, 5.54, 21.67], [-0.02, 4.94, 23.45], [-0.0, 3.05, 23.49], [-1.57, 2.4, 24.25], [1.5, 5.54, 24.4], [1.8, 4.57, 35.8], [-1.06, 1.37, 33.47], [1.82, 4.56, 31.08], [-1.31, 1.09, 28.81], [1.99, 4.79, 26.13], [-0.41, 6.7, 35.8], [-3.28, 3.5, 33.47], [-0.4, 6.69, 31.08], [-3.26, 3.1, 27.83], [-0.25, 5.72, 25.89], [-0.85, 3.15, 35.8], [-0.62, 4.92, 33.47], [-0.84, 3.14, 31.08], [-1.09, 4.98, 28.76], [-0.25, 2.84, 26.89], [-5.73, 3.86, 35.8], [-5.5, 5.63, 33.47], [-5.71, 3.85, 31.08], [-5.12, 5.48, 28.86], [-5.32, 4.6, 25.99], [-3.07, 5.28, 35.8], [-2.84, 7.05, 33.47], [-3.06, 5.27, 31.08], [-3.0, 7.49, 28.13], [-2.93, 5.55, 25.88], [-7.94, 5.99, 35.8], [1.59, 2.79, 33.47], [-7.93, 5.98, 31.08], [1.58, 2.84, 28.79], [-7.84, 5.35, 26.23], [-5.28, 7.41, 35.8], [-5.05, 9.18, 33.47], [-5.27, 7.4, 31.08], [-8.09, 4.53, 28.82], [-5.85, 7.43, 26.96]], "relaxed_positions_A": [[-6.21, 4.84, 7.6], [-3.1, 8.06, 7.4], [-4.65, 7.48, 8.17], [-4.65, 5.58, 8.23], [-7.76, 4.95, 10.08], [-4.65, 8.04, 10.04], [-6.2, 7.46, 10.92], [-6.2, 5.56, 10.93], [-6.2, 4.96, 12.72], [-3.1, 8.04, 12.72], [-4.65, 7.45, 13.62], [-4.65, 5.55, 13.62], [-7.75, 4.96, 15.41], [-4.65, 8.04, 15.41], [-6.2, 7.45, 16.3], [-6.2, 5.55, 16.3], [-6.2, 4.96, 18.09], [-3.1, 8.04, 18.09], [-4.65, 7.45, 18.99], [-4.65, 5.55, 18.99], [-7.76, 4.97, 20.79], [-4.65, 8.04, 20.78], [-6.2, 7.45, 21.68], [-6.2, 5.56, 21.67], [-6.2, 5.01, 23.48], [-3.1, 8.07, 23.47], [-4.64, 7.42, 24.35], [-4.61, 5.56, 24.37], [-3.1, 4.84, 7.6], [-3.1, 3.09, 7.4], [-4.65, 2.5, 8.17], [-1.55, 5.58, 8.23], [-4.65, 4.95, 10.08], [-4.65, 3.06, 10.04], [-3.1, 7.46, 10.92], [-3.1, 5.56, 10.93], [-3.1, 4.96, 12.72], [-3.1, 3.07, 12.72], [-1.55, 7.45, 13.62], [-1.55, 5.55, 13.62], [-4.65, 4.96, 15.41], [-4.65, 3.07, 15.41], [-3.1, 7.45, 16.3], [-3.1, 5.55, 16.3], [-3.1, 4.96, 18.09], [-3.1, 3.07, 18.09], [-1.55, 7.45, 18.99], [-1.55, 5.55, 18.99], [-4.65, 4.97, 20.78], [-4.65, 3.07, 20.78], [-3.1, 7.46, 21.67], [-3.1, 5.56, 21.66], [-3.09, 4.98, 23.45], [-3.09, 3.09, 23.45], [-1.54, 7.44, 24.3], [-1.55, 5.59, 24.35], [-6.21, 9.81, 7.6], [-6.2, 8.06, 7.4], [1.55, 2.5, 8.17], [-7.76, 5.58, 8.23], [1.55, 4.95, 10.08], [1.55, 3.06, 10.04], [-0.0, 2.49, 10.92], [-0.0, 0.59, 10.93], [-6.2, 9.94, 12.72], [-6.2, 8.04, 12.72], [-7.75, 7.45, 13.62], [-7.75, 5.55, 13.62], [1.55, 4.96, 15.41], [1.55, 3.07, 15.41], [0.0, 2.48, 16.3], [0.0, 0.58, 16.3], [-6.2, 9.94, 18.09], [-6.2, 8.04, 18.09], [-7.75, 7.45, 18.99], [-7.75, 5.55, 18.99], [1.55, 4.96, 20.78], [1.55, 3.06, 20.79], [-0.0, 2.46, 21.68], [-0.01, 0.57, 21.68], [3.09, 4.98, 23.51], [-6.2, 8.05, 23.5], [-7.75, 7.41, 24.39], [-7.75, 5.56, 24.33], [-0.0, 4.84, 7.6], [-0.0, 3.09, 7.4], [-1.55, 2.5, 8.17], [1.55, 5.58, 8.23], [-1.55, 4.95, 10.08], [-1.55, 3.06, 10.04], [-3.1, 2.49, 10.92], [-0.0, 5.56, 10.93], [0.0, 4.96, 12.72], [0.0, 3.07, 12.72], [-1.55, 2.48, 13.62], [1.55, 5.55, 13.62], [-1.55, 4.96, 15.41], [-1.55, 3.07, 15.41], [-3.1, 2.48, 16.3], [0.0, 5.55, 16.3], [0.0, 4.96, 18.09], [0.0, 3.07, 18.09], [-1.55, 2.48, 18.99], [1.55, 5.55, 18.99], [-1.55, 4.96, 20.77], [-1.55, 3.06, 20.78], [-3.1, 2.46, 21.66], [-0.0, 5.54, 21.67], [-0.02, 4.96, 23.47], [-0.01, 3.06, 23.5], [-1.57, 2.43, 24.33], [1.5, 5.55, 24.37], [1.81, 4.59, 35.89], [-1.06, 1.39, 33.56], [1.82, 4.59, 31.17], [-1.32, 1.08, 28.82], [2.0, 4.86, 26.13], [-0.41, 6.72, 35.89], [-3.27, 3.52, 33.56], [-0.39, 6.72, 31.17], [-3.21, 3.09, 27.77], [-0.29, 5.73, 25.92], [-0.85, 3.17, 35.89], [-0.62, 4.94, 33.56], [-0.83, 3.17, 31.17], [-1.15, 5.02, 28.8], [-0.13, 2.91, 26.95], [-5.72, 3.88, 35.89], [-5.49, 5.65, 33.56], [-5.71, 3.88, 31.17], [-5.03, 5.51, 28.9], [-5.26, 4.72, 26.04], [-3.06, 5.3, 35.89], [-2.83, 7.08, 33.56], [-3.05, 5.3, 31.17], [-2.98, 7.55, 27.98], [-2.87, 5.53, 25.9], [-7.94, 6.01, 35.89], [1.6, 2.81, 33.56], [-7.92, 6.01, 31.17], [1.55, 2.84, 28.98], [-7.8, 5.38, 26.22], [-5.28, 7.43, 35.89], [-5.05, 9.21, 33.56], [-5.27, 7.43, 31.17], [-8.04, 4.55, 28.88], [-5.95, 7.51, 27.06]], "largest_force_eV_per_A": 0.02}, "run_times": ["structure search with the learned potential PET-MAD and D3 (147 atoms): 354 s on 16 vCPUs (AMD EPYC).", "r²SCAN+rVV10 potentials and edges of a bulk crystal in our DFT code (4 atoms): 4 s on 16 vCPUs (AMD EPYC).", "HSE06 band edges of a bulk crystal in our DFT code (4 atoms): 8 s on 16 vCPUs (Intel Xeon).", "r²SCAN+rVV10 relaxation of a slab in our DFT code, 3 runs (35 to 147 atoms): 21 to 304 s each on 16 vCPUs (AMD EPYC).", "r²SCAN+rVV10 single point of a slab in our DFT code, 3 runs (35 to 147 atoms): 18 to 135 s each on 16 vCPUs (AMD EPYC)."]}